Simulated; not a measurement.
{"material": "P2₁2₁2₁ ZnO₂H₂(001) on P6₃mc AlN(10-10)", "family": "junctions of semiconductors and insulators", "design": {"substrate": "AlN", "film": "ZnO2H2", "fit": 1}, "method": "One abrupt interface between two stoichiometric slabs in vacuum, at 0 K, with the film strained to the substrate. Indices are on the axes of each space group's standard setting. Each crystal was relaxed beforehand in r²SCAN+rVV10 in VASP. The learned potential PET-MAD ranked its faces and endings, and with D3 chose the arrangement, and but for magnetic metals and some other magnets set the film's thinning and inner displacements and each slab's far face, which DFT holds as they are. r²SCAN+rVV10 in our DFT code (PAW, 480 eV, dipole correction) relaxed up to 6 Å on each side of the interface, and the same atoms of each slab alone, for up to three pairs of endings. The values are those of the pair with the highest work of separation less the cost of its two cuts, which is the potential's less what the bare slabs gain in DFT. Band edges are those of the unstrained bulk crystals in HSE06, plus any spin–orbit shift from r²SCAN in VASP, lined up by the atoms' potentials in each slab's middle, and followed to the interface along any field there.", "check_against_measurements": {"summary": "The valence offsets were compared with published measurements on 103 pairs, whatever face was measured, and the conduction offsets on 40, many of them derived from measured gaps. They were 0.91 and 0.93 eV off (root mean square). Half of the valence offsets were within 0.38 eV, but 19 missed by over 1 eV, and the worst by 3.9 eV. Sorted afterwards, those with a face that is said to be made neutral by a partly filled plane, or with a warning of a field, did no better than predicting no change, and those with a gap of over 6 eV were about 1.2 eV off. The work and the dipole are unchecked. About a fifth of the library was added after this comparison: most of its magnets, ordered alloys and semimetals, every crystal of over 24 atoms, and those with Pr, Nd or a noble gas.", "properties": {"valence offset": {"bar": "missed, with a mean error in a change of 0.92 eV, against a bar of 0.35 and 1.76 for predicting no change", "least_change_taken_as_resolved": "0.95 eV"}, "conduction offset": {"bar": "missed, with a mean error in a change of 0.70 eV, against a bar of 0.35 and 1.42 for predicting no change", "least_change_taken_as_resolved": "0.95 eV"}}}, "warnings": ["Nothing tests how far the two crystals would react in time, or whether this interface could be grown. Other faces, endings or oxygen contents can give very different values."], "substrate": {"formula": "AlN", "space_group": "P6_3mc", "lattice_lengths_A": [3.102, 3.102, 4.972], "face": "(10-10)", "cells_in_the_ending": 1, "outer_planes_before_relaxing": "AlN, AlN at 0.9 Å, AlN at 2.7 Å", "on_the_relaxed_bare_face": "each element's outermost atom lies at a depth of 0.0 Å for N and 0.2 Å for Al", "hse06_gap_eV": 5.64, "r2scan_rvv10_gap_without_spin_orbit_coupling_eV": 4.88, "spin_orbit_coupling_included": false, "bare_ionisation_energy_eV": 6.85, "bare_electron_affinity_eV": 1.21}, "film": {"formula": "ZnO2H2", "space_group": "P2_12_12_1", "lattice_lengths_A": [4.765, 5.058, 8.44], "face": "(001)", "cells_in_the_ending": 1, "outer_planes_before_relaxing": "O, ZnH at 0.5 Å, H at 0.7 Å, O at 1.2 Å", "on_the_relaxed_bare_face": "each element's outermost atom lies at a depth of 0.0 Å for O, 0.2 Å for H and 0.9 Å for Zn", "note": "The lattice lengths are the unstrained crystal's, and the bare levels the strained film's.", "hse06_gap_eV": 4.92, "r2scan_rvv10_gap_without_spin_orbit_coupling_eV": 3.35, "spin_orbit_coupling_included": true, "bare_ionisation_energy_eV": 8.51, "bare_electron_affinity_eV": 3.59}, "fit": "2 cells of ZnO₂H₂(001) on 3 of AlN(10-10), with [010] along [0001], in 46.3 Å² and 184 atoms; the film is strained by −1.7% and −2.4% in the plane and +2.9% along its normal", "values": {"valence_offset_eV": -0.36, "conduction_offset_eV": -1.08, "work_of_separation_J_per_m2": 2.2, "shortest_distance_across_A": 1.81, "interface_dipole_eV": 1.3, "alignment": "staggered (type II), with the lower conduction edge in ZnO₂H₂ and the higher valence edge in AlN"}, "standard_errors": {}, "definitions": {"valence_offset_eV": "The film's valence edge less the substrate's.", "conduction_offset_eV": "The film's conduction edge less the substrate's.", "work_of_separation_J_per_m2": "The energy to part the interface into two relaxed slabs, with the film still strained.", "shortest_distance_across_A": "The shortest distance between an atom of the substrate and one of the film.", "interface_dipole_eV": "How far joining raises the film's levels against the substrate's, from where a common vacuum level puts them."}, "search": ["the learned potential PET-MAD, with D3's dispersion, relaxed 32 placings, and has a work of separation of 2.23 J/m² for this one", "AlN ends, before relaxing and in one cell of its face, in AlN, AlN at 0.9 Å, AlN at 2.7 Å", "ZnO₂H₂ ends, before relaxing and in one cell of its face, in O, ZnH at 0.5 Å, H at 0.7 Å, O at 1.2 Å", "ZnO₂H₂ is chiral, and the search may have laid it in either hand"], "other_endings": [], "bonding": "shortest distance across 1.81 Å (O–Al, the film's atom first); contacts within 1.17 times their covalent radii and 0.7 Å of both atoms' shortest: O–Al 4.3 per nm² at 1.81–1.83 Å, Zn–N 4.3 per nm² at 2.02–2.07 Å, Zn–Al 2.2 per nm² at 2.73 Å", "structure": {"cell_A": [[0.0, 4.972, 0.0], [-9.305, 0.0, 0.0], [0.0, 0.0, 53.76]], "symbols": "Al N Al N Al N Al N Al N Al N Al N Al N Al N Al N Al N Al N Al N Al N Al N Al N Al N Al N Al N Al N Al N Al N Al N Al N Al N Al N Al N Al N Al N Al N Al N Al N Al N Al N Al N Al N Al N Al N Al N Al N Al N Al N O Zn H H O O H H Zn O O Zn H H O O H H Zn O O Zn H H O O H H Zn O O Zn H H O O H H Zn O O Zn H H O O H H Zn O O Zn H H O O H H Zn O O Zn H H O O H H Zn O O Zn H H O O H H Zn O O Zn H H O O H H Zn O O Zn H H O O H H Zn O", "substrate_atoms": 84, "positions_from_the_learned_potential_A": [[-3.1, 4.84, 7.57], [-3.1, 3.09, 7.37], [-4.65, 2.5, 8.14], [-4.65, 0.6, 8.2], [-4.65, 4.95, 10.05], [-4.65, 3.06, 10.01], [-6.2, 2.49, 10.89], [-6.2, 0.59, 10.9], [-3.1, 4.96, 12.69], [-3.1, 3.07, 12.69], [-4.65, 2.48, 13.59], [-4.65, 0.58, 13.59], [-4.65, 4.96, 15.38], [-4.65, 3.07, 15.38], [-6.2, 2.48, 16.27], [-6.2, 0.58, 16.27], [-3.1, 4.96, 18.06], [-3.1, 3.07, 18.06], [-4.65, 2.48, 18.96], [-4.65, 0.58, 18.96], [-4.66, 4.96, 20.75], [-4.66, 3.06, 20.73], [-6.22, 2.46, 21.6], [-6.2, 0.57, 21.69], [-3.04, 0.01, 23.39], [-3.12, 3.08, 23.35], [-4.63, 2.31, 23.99], [-4.6, 0.53, 24.35], [-0.0, 4.84, 7.57], [-0.0, 3.09, 7.37], [-1.55, 2.5, 8.14], [-1.55, 0.6, 8.2], [-1.55, 4.95, 10.05], [-1.55, 3.06, 10.01], [-3.1, 2.49, 10.89], [-3.1, 0.59, 10.9], [-0.0, 4.96, 12.69], [-0.0, 3.07, 12.69], [-1.55, 2.48, 13.59], [-1.55, 0.58, 13.59], [-1.55, 4.96, 15.38], [-1.55, 3.07, 15.38], [-3.1, 2.48, 16.27], [-3.1, 0.58, 16.27], [-0.0, 4.96, 18.06], [-0.0, 3.07, 18.06], [-1.55, 2.48, 18.96], [-1.55, 0.58, 18.96], [-1.53, 0.0, 20.75], [-1.53, 3.08, 20.75], [-3.09, 2.47, 21.57], [-3.11, 0.59, 21.6], [-0.05, 0.04, 23.49], [-9.3, 3.09, 23.53], [-1.61, 2.48, 24.33], [-1.58, 0.65, 24.27], [-6.21, 4.84, 7.57], [-6.2, 3.09, 7.37], [-7.75, 2.5, 8.14], [-7.76, 0.6, 8.2], [-7.76, 4.95, 10.05], [-7.76, 3.06, 10.01], [-0.0, 2.49, 10.89], [-0.0, 0.59, 10.9], [-6.2, 4.96, 12.69], [-6.2, 3.07, 12.69], [-7.75, 2.48, 13.59], [-7.75, 0.58, 13.59], [-7.75, 4.96, 15.38], [-7.75, 3.07, 15.38], [-9.3, 2.48, 16.27], [-9.3, 0.58, 16.27], [-6.2, 4.96, 18.06], [-6.2, 3.07, 18.06], [-7.75, 2.48, 18.96], [-7.75, 0.58, 18.96], [-7.76, 4.97, 20.77], [-7.77, 3.07, 20.76], [-0.0, 2.48, 21.69], [-9.3, 0.59, 21.66], [-6.21, 4.94, 23.52], [-6.18, 3.04, 23.41], [-7.71, 2.44, 24.31], [-7.78, 0.59, 24.36], [-1.19, 0.96, 46.39], [-0.23, 2.26, 45.52], [-0.74, 4.75, 45.63], [-6.75, 1.06, 46.07], [-0.4, 4.03, 44.96], [-8.03, 1.51, 44.57], [-1.66, 3.82, 43.92], [-7.63, 2.21, 43.99], [-8.49, 4.85, 43.64], [-7.02, 3.62, 43.25], [-0.04, 0.04, 41.89], [-1.53, 3.79, 41.51], [-0.65, 1.45, 41.26], [-8.65, 4.88, 41.19], [-0.98, 2.15, 40.64], [-7.33, 4.65, 40.18], [-8.97, 2.4, 39.62], [-7.65, 3.94, 39.56], [-6.8, 1.31, 39.3], [-8.29, 2.53, 38.92], [-1.31, 1.13, 37.56], [-9.12, 2.35, 37.18], [-0.68, 4.7, 36.92], [-6.65, 1.26, 36.86], [-0.35, 3.99, 36.3], [-7.97, 1.5, 35.83], [-1.67, 3.75, 35.28], [-7.65, 2.21, 35.22], [-8.5, 4.83, 34.96], [-7.0, 3.62, 34.58], [-0.03, 0.04, 33.22], [-1.52, 3.8, 32.83], [-0.66, 1.45, 32.58], [-8.65, 4.88, 32.51], [-0.98, 2.15, 31.96], [-7.33, 4.65, 31.49], [-8.93, 2.38, 30.94], [-7.65, 3.93, 30.88], [-6.74, 1.28, 30.6], [-8.24, 2.52, 30.24], [-1.25, 1.04, 28.93], [-9.15, 2.34, 28.53], [-0.58, 4.63, 28.07], [-6.6, 0.97, 28.31], [-0.26, 3.92, 27.46], [-7.9, 1.25, 27.49], [-1.48, 3.54, 26.53], [-7.56, 1.98, 26.92], [-8.32, 4.88, 26.16], [-7.28, 3.15, 25.94], [-5.84, 0.96, 46.39], [-4.88, 2.26, 45.52], [-5.39, 4.75, 45.63], [-2.1, 1.06, 46.07], [-5.05, 4.03, 44.96], [-3.38, 1.51, 44.57], [-6.31, 3.82, 43.92], [-2.98, 2.21, 43.99], [-3.84, 4.85, 43.64], [-2.37, 3.62, 43.25], [-4.69, 0.04, 41.89], [-6.18, 3.79, 41.51], [-5.3, 1.45, 41.26], [-4.0, 4.88, 41.19], [-5.64, 2.15, 40.64], [-2.68, 4.65, 40.18], [-4.32, 2.4, 39.62], [-3.0, 3.94, 39.56], [-2.14, 1.31, 39.3], [-3.64, 2.53, 38.92], [-5.96, 1.13, 37.56], [-4.47, 2.35, 37.18], [-5.33, 4.7, 36.92], [-1.99, 1.26, 36.86], [-5.0, 3.99, 36.3], [-3.32, 1.5, 35.83], [-6.32, 3.75, 35.28], [-3.0, 2.21, 35.22], [-3.85, 4.83, 34.96], [-2.35, 3.62, 34.58], [-4.68, 0.04, 33.22], [-6.18, 3.8, 32.83], [-5.31, 1.45, 32.58], [-4.0, 4.88, 32.51], [-5.64, 2.15, 31.96], [-2.68, 4.65, 31.49], [-4.33, 2.42, 30.82], [-3.01, 3.96, 30.86], [-2.15, 1.32, 30.63], [-3.63, 2.53, 30.14], [-5.81, 0.9, 28.92], [-4.45, 2.18, 28.39], [-5.27, 4.4, 27.83], [-1.97, 1.06, 28.25], [-4.95, 3.7, 27.21], [-3.21, 1.2, 27.22], [-6.37, 3.35, 26.26], [-2.79, 1.91, 26.68], [-3.68, 4.73, 26.01], [-2.2, 3.22, 25.9]], "relaxed_positions_A": [[-3.1, 4.84, 7.57], [-3.1, 3.09, 7.37], [-4.65, 2.5, 8.14], [-4.65, 0.6, 8.2], [-4.65, 4.95, 10.05], [-4.65, 3.06, 10.01], [-6.2, 2.49, 10.89], [-6.2, 0.59, 10.9], [-3.1, 4.96, 12.69], [-3.1, 3.07, 12.69], [-4.65, 2.48, 13.59], [-4.65, 0.58, 13.59], [-4.65, 4.96, 15.38], [-4.65, 3.07, 15.38], [-6.2, 2.48, 16.27], [-6.2, 0.58, 16.27], [-3.1, 4.96, 18.06], [-3.1, 3.07, 18.06], [-4.65, 2.48, 18.96], [-4.65, 0.58, 18.96], [-4.66, 4.96, 20.75], [-4.66, 3.06, 20.74], [-6.21, 2.46, 21.61], [-6.2, 0.57, 21.69], [-3.04, 0.01, 23.4], [-3.12, 3.09, 23.36], [-4.62, 2.32, 24.03], [-4.6, 0.54, 24.37], [-0.0, 4.84, 7.57], [-0.0, 3.09, 7.37], [-1.55, 2.5, 8.14], [-1.55, 0.6, 8.2], [-1.55, 4.95, 10.05], [-1.55, 3.06, 10.01], [-3.1, 2.49, 10.89], [-3.1, 0.59, 10.9], [0.0, 4.96, 12.69], [0.0, 3.07, 12.69], [-1.55, 2.48, 13.59], [-1.55, 0.58, 13.59], [-1.55, 4.96, 15.38], [-1.55, 3.07, 15.38], [-3.1, 2.48, 16.27], [-3.1, 0.58, 16.27], [0.0, 4.96, 18.06], [0.0, 3.07, 18.06], [-1.55, 2.48, 18.96], [-1.55, 0.58, 18.96], [-1.53, 0.0, 20.75], [-1.53, 3.08, 20.75], [-3.09, 2.47, 21.58], [-3.11, 0.59, 21.6], [-0.04, 0.04, 23.49], [-9.29, 3.1, 23.54], [-1.61, 2.48, 24.34], [-1.58, 0.66, 24.27], [-6.21, 4.84, 7.57], [-6.2, 3.09, 7.37], [-7.75, 2.5, 8.14], [-7.76, 0.6, 8.2], [-7.76, 4.95, 10.05], [-7.76, 3.06, 10.01], [-0.0, 2.49, 10.89], [-0.0, 0.59, 10.9], [-6.2, 4.96, 12.69], [-6.2, 3.07, 12.69], [-7.75, 2.48, 13.59], [-7.75, 0.58, 13.59], [-7.75, 4.96, 15.38], [-7.75, 3.07, 15.38], [-9.3, 2.48, 16.27], [-9.3, 0.58, 16.27], [-6.2, 4.96, 18.06], [-6.2, 3.07, 18.06], [-7.75, 2.48, 18.96], [-7.75, 0.58, 18.96], [-7.75, 4.97, 20.77], [-7.76, 3.07, 20.76], [-0.0, 2.48, 21.7], [-9.3, 0.59, 21.66], [-6.22, 4.94, 23.53], [-6.18, 3.04, 23.41], [-7.71, 2.45, 24.33], [-7.78, 0.6, 24.37], [-1.18, 0.96, 46.4], [-0.22, 2.27, 45.54], [-0.73, 4.75, 45.64], [-6.74, 1.07, 46.09], [-0.38, 4.03, 44.97], [-8.02, 1.52, 44.58], [-1.65, 3.82, 43.94], [-7.62, 2.21, 44.01], [-8.48, 4.85, 43.66], [-7.01, 3.63, 43.27], [-0.03, 0.04, 41.91], [-1.52, 3.79, 41.53], [-0.64, 1.45, 41.27], [-8.64, 4.88, 41.21], [-0.97, 2.16, 40.66], [-7.32, 4.65, 40.19], [-8.96, 2.41, 39.64], [-7.64, 3.94, 39.58], [-6.78, 1.32, 39.32], [-8.28, 2.54, 38.93], [-1.3, 1.13, 37.58], [-9.11, 2.35, 37.19], [-0.67, 4.7, 36.93], [-6.64, 1.27, 36.88], [-0.34, 3.99, 36.32], [-7.96, 1.5, 35.85], [-1.66, 3.76, 35.29], [-7.64, 2.21, 35.23], [-8.49, 4.84, 34.97], [-6.99, 3.62, 34.59], [-0.02, 0.05, 33.23], [-1.51, 3.8, 32.85], [-0.65, 1.45, 32.6], [-8.64, 4.88, 32.53], [-0.97, 2.16, 31.98], [-7.32, 4.65, 31.51], [-8.92, 2.39, 30.95], [-7.64, 3.94, 30.9], [-6.73, 1.29, 30.62], [-8.23, 2.52, 30.25], [-1.25, 1.03, 28.96], [-9.16, 2.33, 28.55], [-0.59, 4.62, 28.09], [-6.61, 0.96, 28.33], [-0.27, 3.92, 27.48], [-7.92, 1.25, 27.49], [-1.49, 3.52, 26.55], [-7.58, 1.98, 26.92], [-8.34, 4.87, 26.18], [-7.29, 3.15, 25.94], [-5.83, 0.96, 46.4], [-4.87, 2.27, 45.54], [-5.38, 4.75, 45.64], [-2.08, 1.07, 46.09], [-5.04, 4.03, 44.97], [-3.37, 1.52, 44.58], [-6.3, 3.82, 43.94], [-2.97, 2.21, 44.01], [-3.83, 4.85, 43.66], [-2.36, 3.63, 43.27], [-4.68, 0.04, 41.91], [-6.17, 3.79, 41.53], [-5.29, 1.45, 41.27], [-3.99, 4.88, 41.21], [-5.62, 2.16, 40.66], [-2.67, 4.65, 40.19], [-4.31, 2.41, 39.64], [-2.99, 3.94, 39.58], [-2.13, 1.32, 39.32], [-3.63, 2.54, 38.93], [-5.95, 1.13, 37.58], [-4.46, 2.35, 37.19], [-5.32, 4.7, 36.93], [-1.98, 1.27, 36.88], [-4.99, 3.99, 36.32], [-3.31, 1.5, 35.85], [-6.31, 3.76, 35.29], [-2.99, 2.21, 35.23], [-3.84, 4.84, 34.97], [-2.34, 3.62, 34.59], [-4.67, 0.05, 33.23], [-6.16, 3.8, 32.85], [-5.3, 1.45, 32.6], [-3.99, 4.88, 32.53], [-5.62, 2.16, 31.98], [-2.67, 4.65, 31.51], [-4.33, 2.43, 30.84], [-3.0, 3.97, 30.88], [-2.15, 1.33, 30.66], [-3.63, 2.54, 30.15], [-5.82, 0.89, 28.94], [-4.46, 2.17, 28.42], [-5.29, 4.39, 27.84], [-1.98, 1.05, 28.29], [-4.97, 3.69, 27.23], [-3.22, 1.2, 27.25], [-6.38, 3.34, 26.3], [-2.8, 1.91, 26.71], [-3.68, 4.73, 26.04], [-2.21, 3.22, 25.91]], "largest_force_eV_per_A": 0.05}, "run_times": ["structure search with the learned potential PET-MAD and D3 (184 atoms): 390 s on 16 vCPUs (AMD EPYC).", "r²SCAN+rVV10 potentials and edges of a bulk crystal in our DFT code, 2 runs (4 to 20 atoms): 4 to 7 s each on 16 vCPUs (AMD EPYC).", "HSE06 band edges of a bulk crystal in our DFT code, 2 runs (4 to 20 atoms): 8 to 19 s each on 16 vCPUs (AMD EPYC, Intel Xeon).", "r²SCAN+rVV10 relaxation of a slab in our DFT code, 3 runs (84 to 184 atoms): 56 to 425 s each on 16 vCPUs (AMD EPYC, Intel Xeon).", "r²SCAN+rVV10 single point of a slab in our DFT code, 3 runs (84 to 184 atoms): 16 to 92 s each on 16 vCPUs (AMD EPYC, Intel Xeon)."]}